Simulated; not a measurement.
{"formula": "KAlCr2O8", "space_group": "P-3m1", "property": "Bader charges", "method": {"name": "r²SCAN, with Bader's analysis of the density", "program": "our DFT code", "known_error": "In our tests on over 100 crystals, our DFT code's and VASP's mean charges of an element differed by 0.01 e in the median, and by about 0.3 e at most, in perchlorates, where our DFT code's match a calculation with all the electrons."}, "notes": ["Sites are numbered by element in the order of the structure's list, and are given only where an element's atoms differ by 0.05 e or more.", "A Bader charge is not an oxidation state: in a salt it's usually smaller, and in an alloy it also counts how the atoms share the space.", "Our own script averages the atoms' charges, and gives any maximum of the density on a bond between two like atoms of a non-metal or metalloid to those atoms.", "The remaining notes are on the crystal's structure and ground state.", "In a chromate or an alkali metal's vanadate, the gap in r²SCAN can be too wide, as four were by 15 to 23% in our tests."], "structure": {"cell": {"a": 5.314, "c": 7.139}, "sites": [["K", "1a", 0, 0, 0], ["Al", "1b", 0, 0, 0.5], ["Cr", "2d", "1/3", "2/3", 0.2688], ["O", "2d", "1/3", "2/3", 0.0453], ["O", "6i", 0.1635, 0.8365, 0.3424]], "relaxed_in": "r²SCAN", "starting_structure": "a guess, made by putting other elements into a known structure and scaling its cell"}, "values": {"mean_charges_e": {"K": 0.9, "Al": 2.62, "Cr": 2.23, "O": -1.0}, "charges_of_unlike_sites_e": {"O1": -0.79, "O2": -1.07}, "mean_basin_volumes_Å3": {"K": 19.0, "Al": 3.1, "Cr": 7.3, "O": 16.6}}, "ground_state": {"method": "r²SCAN", "program": "our DFT code", "energy_above_hull_meV_per_atom": 0, "magnetic_order": "none"}, "notes_on_the_results": {"notes": ["The basins leave out 3% of the cell, where the density is under 0.001 electrons per bohr³."]}, "run_times": {"this_property": ["Our DFT code, r²SCAN single point with Bader charges (12 atoms, 288 k-points): 32 s on 4 vCPUs (Intel Xeon)."]}}